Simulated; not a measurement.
{"series": "Competing phases: perovskite BaTiO₃ with 4 Na for Ba in 8 formula units, made neutral, with its cations in a quasi-random order, stress-free", "what_changes": "what makes it neutral", "about": "These values are gathered from the members' own records, and the series may have further members that aren't given here. A pair of members is compared in the methods that have both. The methods disagree on it if two put it in opposite orders, each by more than any stated margin, and it's otherwise too close to tell if one is within that margin. Signs are counted likewise. A percentage is null where the mean size is within the margin. Agreement between methods doesn't show that they're right.", "quantities": [{"quantity": "its energy over the compounds into which it could split, in meV per formula unit", "methods_and_checks": ["DFT in VASP at 0 K, in small ordered cells, from structures that the learned potential PET-MAD proposed. Each functional has its own relaxations, but for HSE06, which is on the r²SCAN+rVV10 structures. For such cells it has no check against measurements. A doped cell is one arrangement in one shape of cell, either of which can decide the sign of a change."], "members": [{"member": "4 Nb for Ti", "note": "As the cell repeats, its added Na and Nb atoms form an endless network of sites under 4 Å apart.", "r²SCAN+rVV10": 144.2, "PBEsol": 88.8, "LDA": 118.0, "HSE06": 95.9}, {"member": "4 Ta for Ti", "note": "As the cell repeats, its added Na and Ta atoms form an endless network of sites under 4 Å apart.", "r²SCAN+rVV10": 168.8, "PBEsol": 108.4, "LDA": 143.6, "HSE06": 109.2}], "agreement": {"margin": 1.5, "all methods": {"on_each_member's_sign": {"agree": 2, "disagree": 0}, "on_each_pair's_order": {"agree": 1, "disagree": 0}}, "PBEsol against r²SCAN+rVV10": {"on_each_member's_sign": {"agree": 2, "disagree": 0}, "on_each_pair's_order": {"agree": 1, "disagree": 0}, "mean_difference": -57.9, "mean_absolute_difference_as_percent_of_the_mean_size": 37.0, "mean_absolute_difference_in_changes_between_members_as_percent_of_their_mean_size": 20.3}, "LDA against r²SCAN+rVV10": {"on_each_member's_sign": {"agree": 2, "disagree": 0}, "on_each_pair's_order": {"agree": 1, "disagree": 0}, "mean_difference": -25.7, "mean_absolute_difference_as_percent_of_the_mean_size": 16.4, "mean_absolute_difference_in_changes_between_members_as_percent_of_their_mean_size": 4.1}, "HSE06 against r²SCAN+rVV10": {"on_each_member's_sign": {"agree": 2, "disagree": 0}, "on_each_pair's_order": {"agree": 1, "disagree": 0}, "mean_difference": -53.9, "mean_absolute_difference_as_percent_of_the_mean_size": 34.5, "mean_absolute_difference_in_changes_between_members_as_percent_of_their_mean_size": 45.9}}}]}